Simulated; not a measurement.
{"reaction": "SiBr4 + AlI3 → SiBr3I + AlBrI2", "what": "Exchange of ligands in the gas: Br on Si changes places with I on the Al of AlI3.", "about": "One reaction of two uncharged molecules in the gas. The first is a precursor for atomic layer or chemical vapour deposition, a fragment of one or the product of its earlier exchanges, and the other a co-reactant, etchant, by-product or radical that it may meet. Such reactions run where doses overlap, and are only analogues of those on a surface. The reaction was listed by rule, so the same pair may react faster in another way, and its molecules may never have been made. Each is taken as a monomer, though some, such as BH3 and many of Al's, dimerise. Formulas show which atoms are joined, and no multiple bonds.", "method": {"program": "PySCF 2.15.1, in Gaussian basis sets with density fitting. Elements beyond Kr have scalar-relativistic core potentials, and lighter ones no relativity.", "search": "The learned potential OrbMol-v2 searched each molecule's shapes, conformers and spins. It sought the path from random guesses with the bonds half made, and by drawing the free molecules together, and followed each saddle down on both sides. Isomers of one complex are taken to interconvert freely.", "structures": "The lowest few forms of each molecule and the lowest path's saddles were relaxed in ωB97X-D3(BJ), in def2-TZVP with def2-SVP on C and H. So were that path's intermediates, and the reactants' complex and the deepest one where the potential binds them by over 34 kJ/mol, in one whole spin. That functional also gave the harmonic vibrations (by finite differences), the dipoles, the Mayer bond orders and the Hirshfeld charges, whose free atoms are spherical, spin-restricted Hartree–Fock ones.", "energies": "Single points on those structures in def2-TZVPD, with no counterpoise correction. ωB97M-V is the main method, and each molecule has the spin that is lowest in it. Open shells are unrestricted, and so is a singlet saddle, pair's complex or molecule with a partly filled d shell, where ωB97X-D3(BJ) finds that lower. Those states were tested for stability only in that functional, from which the others start. The d⁰ molecules of Cr, Ru and Os were tested too, unless a doubt says otherwise, but are taken as open shells only where all four functionals prefer that by 8 kJ/mol or more, since exact exchange favours it. Other singlet molecules are restricted and untested. r²SCAN has no exact exchange, and usually puts barriers too low. Spin–orbit coupling is left out, but for the levels of free O, OH and halogen atoms, which are from separate first-order PBE0 runs in our DFT code.", "CCSD(T)": "On restricted Hartree–Fock orbitals with a frozen core, in def2-TZVPP, plus MP2's change on going to def2-QZVPP. It isn't extrapolated to a complete basis. Transition metals' outer s and p shells, and the d shells of Ga to Br and In to I, are correlated in these valence bases with no counterpoise correction, which overbinds their saddles and complexes (by up to 26 kJ/mol, or 39%, in a few tests in MP2).", "thermal_terms": "Ideal gases at 1 bar, of rigid rotors with unscaled harmonic vibrations, each in one conformer. The entropy of modes under about 100 cm⁻¹ is damped by Grimme's formula. All the methods share these terms.", "rates": "Transition-state theory from the free reactants over each saddle, with Eckart's tunnelling. That is in series with their meeting, as hard spheres 5 Å across, and with the products' parting, by detailed balance with such a meeting (or for a single product, with its falling apart at kT/h). They're forward rates, in the limit of high pressure, with any complex in a steady state. An error of 10 kJ/mol changes one eightfold at 300 °C. The shared entropies' error can be tenfold too, and isn't in the spread."}, "known_errors": ["Against measurements on small molecules, ωB97M-V missed three of our five marks. Its reaction enthalpies are off by 7 kJ/mol on average (8%) in 27 cases with no transition metal, which passed, and by 20 (24%) in 14 with one, which missed. Its 16 rates of abstraction are off threefold on average, which passed. Its 12 other rates are off twentyfold, and their changes between like cases by 106%, which missed. The worst are its only two of transition metals: Ti(NMe2)4 with NH3 is ten million times too slow, for no known reason, and Fe(CO)4 with H2, which changes spin, 20,000 times too fast. Its 20 activation energies are off by 7 kJ/mol (42%), which missed. In that order CCSD(T), which lacks that Ti case, is off by 6%, 16%, elevenfold, eightfold and 21%. Four more cases have no calculated rate. Nearly all the rates are of silanes and germanes, and none is of Mo, W, Ru, Rh or Ir, nor of an exchange between centres, a silylation, an addition to an oxo or a transfer of O.", "In 47 random cases with a rate, most of them small, a separate search from other random starts gave one over ten times higher in 1 (2%), by 300,000 times, and over ten times lower in 2.", "DFT refines only the potential's lowest saddle for a stage, unless that fails. "], "molecules": {"SiBr4": {"spin": "singlet", "reacting_bonds": ["Si–Br 2.18 Å, order 1.26"], "charges_e": ["Si +0.25"], "dipole_D": 0.01, "symmetry_number": 12}, "AlI3": {"spin": "singlet", "reacting_bonds": ["Al–I 2.43 Å, order 1.29"], "charges_e": ["Al +0.35"], "dipole_D": 0.01, "symmetry_number": 6}, "SiBr3I": {"spin": "singlet", "reacting_bonds": ["Si–I 2.39 Å, order 1.25"], "charges_e": ["Si +0.23"], "dipole_D": 0.38, "symmetry_number": 3}, "AlBrI2": {"spin": "singlet", "reacting_bonds": ["Al–Br 2.23 Å, order 1.26"], "charges_e": ["Al +0.38"], "dipole_D": 0.42, "symmetry_number": 2}}, "reaction_enthalpy_at_298_K_kJ_mol": {"ωB97M-V": 1.9, "PW6B95-D3(BJ)": 1.3, "PBE0-D3(BJ)": 1.7, "r²SCAN-D4": 1.6, "CCSD(T)": 1.4, "range": "0.6 kJ/mol, of values near zero", "signs": "too near zero to tell"}, "of_which_zero_point_kJ_mol": -0.2, "reaction_entropy_at_298_K_J_mol_K": 21.1, "ωB97M-V_reaction_free_energy_at_1_bar_kJ_mol": {"100 °C": -5.9, "200 °C": -8.0, "300 °C": -9.9, "400 °C": -11.9}, "paths": [{"whole_spin": "singlet", "tries": 192, "path": "The lowest found. A lower one may exist.", "stages": [{"saddle_between": "the reactants' complex and the products' complex, by descents in DFT", "imaginary_mode_cm-1": "54i", "enthalpy_over_the_free_reactants_at_298_K_kJ_mol": {"ωB97M-V": 69.9, "PW6B95-D3(BJ)": 53.4, "PBE0-D3(BJ)": 53.8, "r²SCAN-D4": 70.7, "range": "17.3 kJ/mol, 28% of their mean size", "signs": "agree"}, "of_which_zero_point_kJ_mol": 1.0, "entropy_at_298_K_J_mol_K": -179.2, "parting": ["Si–Br 2.49 Å, order 0.69", "Al–I 2.57 Å, order 0.79"], "forming": ["Si–I 2.71 Å, order 0.72", "Al–Br 2.41 Å, order 0.72"], "charge_on_the_first_reactants_atoms_e": 0.02, "structure_Å": "Br 0.00 0.00 0.00; Si -0.75 -0.07 2.05; Br -2.62 1.14 2.11; Br -1.75 -2.03 2.43; Br 0.34 1.96 2.98; Al 2.57 1.05 3.12; I 3.57 1.62 5.28; I 3.79 1.47 1.05; I 1.43 -1.25 3.14"}], "lowest_complexes_found": [{"what": "the products' complex", "enthalpy_over_the_free_reactants_at_298_K_kJ_mol": {"ωB97M-V": -29.6, "PW6B95-D3(BJ)": -38.3, "PBE0-D3(BJ)": -36.7, "r²SCAN-D4": -23.8, "range": "14.5 kJ/mol, 45% of their mean size", "signs": "agree"}, "entropy_at_298_K_J_mol_K": -156.6, "parting": ["Si–Br 4.02 Å, order 0.00", "Al–I 2.77 Å, order 0.48"], "forming": ["Si–I 2.45 Å, order 1.05", "Al–Br 2.25 Å, order 1.17"], "charge_on_the_first_reactants_atoms_e": -0.04}, {"what": "the reactants' complex", "enthalpy_over_the_free_reactants_at_298_K_kJ_mol": {"ωB97M-V": -27.1, "PW6B95-D3(BJ)": -32.8, "PBE0-D3(BJ)": -31.0, "r²SCAN-D4": -18.5, "range": "14.3 kJ/mol, 52% of their mean size", "signs": "agree"}, "entropy_at_298_K_J_mol_K": -157.6, "parting": ["Si–Br 2.24 Å, order 1.03", "Al–I 2.45 Å, order 1.20"], "forming": ["Si–I 4.16 Å, order 0.02", "Al–Br 2.65 Å, order 0.41"], "charge_on_the_first_reactants_atoms_e": 0.25}]}], "rates": {"°C": [100, 200, 300, 400], "log10_rate_constant_cm3_per_molecule_and_s": {"ωB97M-V": [-25.7, -23.6, -22.2, -21.1], "PW6B95-D3(BJ)": [-23.4, -21.7, -20.7, -19.9], "PBE0-D3(BJ)": [-23.4, -21.8, -20.7, -19.9], "r²SCAN-D4": [-25.8, -23.7, -22.2, -21.2], "range": [2.4, 2.0, 1.5, 1.3]}, "ωB97M-V_log10_chance_per_collision": [-15.9, -13.8, -12.5, -11.5], "ωB97M-V_limited_at_300_°C_by": "a saddle", "ωB97M-V_tunnelling_factor_at_the_highest_saddle": [1.0, 1.0, 1.0, 1.0]}, "run_times": ["search over shapes, conformers and spins, with the learned potential OrbMol-v2, 4 runs (4 to 5 atoms): 13 to 19 s each on 4 vCPUs (AMD EPYC).", "ωB97X-D3(BJ) relaxations and vibrations, and single points in four functionals, in PySCF, 4 runs (4 to 5 atoms): 116 to 358 s each on 8 vCPUs (AMD EPYC).", "search for a reaction's path, with the learned potential OrbMol-v2, 2 runs (9 atoms): 313 to 343 s each on 16 vCPUs (AMD EPYC).", "ωB97X-D3(BJ) saddle search and vibrations, and single points in four functionals, in PySCF (9 atoms): 6,989 s on 16 vCPUs (AMD EPYC).", "ωB97X-D3(BJ) relaxation of a complex, its vibrations, and single points in four functionals, in PySCF, 2 runs (9 atoms): 3,122 to 4,662 s each on 16 vCPUs (AMD EPYC).", "CCSD(T) in a triple-zeta basis, and MP2 in that and a quadruple-zeta one, in PySCF, 2 runs (5 atoms): 351 to 571 s each on 16 vCPUs (AMD EPYC).", "CCSD(T) in a triple-zeta basis, and MP2 in that and a quadruple-zeta one, in PySCF, 2 runs (4 atoms): 284 to 289 s each on 8 vCPUs (AMD EPYC)."]}